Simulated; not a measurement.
{"title": "Diffusion of Ti through hexagonal VN, as an interstitial", "series": ["Guests in hexagonal VN, between the sites", "Ti in conducting nitrides, between the sites"], "method": "Plane-wave PAW DFT in our DFT code, in a neutral periodic cell of the ideal crystal, of fixed size, at 0 K, with no zero-point energy or spin–orbit coupling. The learned potential PET-OMat-S 1.0 proposed starting structures, and gives none of the values. r²SCAN relaxed them with quicker settings: a 2×2×2 k-mesh, a smearing of 0.2 eV, coarser grids, larger cores for a host's late metals, and plane waves that fade out around 390 eV. r²SCAN's energies are single points at those structures, on a 6×6×6 mesh (interpolated from a coarser one) with that cutoff at 510 eV and a search for lower electronic and magnetic states, and are extrapolated from a smearing of 0.1 eV to none. PBEsol, RPBE and optB86b-vdW gave single points on the coarse mesh, with spin only where r²SCAN has moments and with those structures stretched to each one's own lattice, and take r²SCAN's correction for the mesh. ", "search": "The potential found 29 forms and tried 185 paths between them. r²SCAN then made 27 relaxations, screened the saddles that could matter by single points, and made 11 climbing-image elastic bands, from bent starts. No saddle's vibrations were calculated. The search lets the guest push out a host atom that stays near, but adds no other defect to the ideal crystal. This is diffusion through the perfect lattice, while in a real film grain boundaries are often much faster.", "definitions": "The migration barrier is the highest saddle of the lowest path found on which the guest can travel without end, over the defect's lowest form. The highest saddle over the guest's own element is the solution energy plus the barrier. The guest comes from hexagonal close-packed Ti. A relaxation volume is by how much the defect would swell the crystal at a fixed shape (which the bulk modulus also assumes), and directions are on the conventional cell's three axes.", "known_errors": "Interstitials' barriers in compounds haven't been checked against measurements. In tests, a final mesh 1.6 times as dense moved 9 barriers by 0.01 eV on average (0.4% of their size, and 0.03 eV at most), and 21 vacancies' formation energies by 0.03 eV on average (1.4% of their size, and 0.13 eV at most). Cells of twice the size moved 14 barriers by 0.09 eV on average (3.0% of their size, and 0.39 eV at most), and 12 vacancies' formation energies by 0.07 eV on average (2.3% of their size, and 0.29 eV at most). VASP in our DFT code's place moved 7 barriers by 0.01 eV on average (0.3% of their size, and 0.02 eV at most), and 4 vacancies' formation energies by 0.01 eV on average (0.3% of their size, and 0.02 eV at most). The search can miss a lower path or form. Of 53 routes that a test searched again, twice as hard and with other potentials, 4 ended with a saddle or a resting form over 0.1 eV lower, and 2 with one that much higher, by up to 23% of the barrier. ", "doubts": ["Some of these results are doubtful; see the notes after them."], "host": {"name": "hexagonal VN", "structure": "WC type", "space_group": "P-6m2 (187)", "r²SCAN lattice constants, Å": [2.728, 2.728, 2.633], "r²SCAN bulk modulus, GPa": 359, "supercell": "128 sites, at least 10.53 Å from their images", "formation energy, eV per atom": {"r²SCAN": -1.35, "PBEsol": -1.38, "RPBE": -0.97, "optB86b-vdW": -1.37}, "r²SCAN mean Bader charges, e": {"V": 1.49, "N": -1.49}, "r²SCAN chemical potentials, in eV from the pure elements'": {"V-rich": {"V": 0.0, "N": -2.71}, "N-rich": {"V": -2.71, "N": 0.0}}}, "values": {"migration barrier, eV": {"r²SCAN": 1.04, "PBEsol": 1.14, "RPBE": 1.19, "optB86b-vdW": 1.09}, "solution energy, eV": {"r²SCAN": 8.9, "PBEsol": 9.0, "RPBE": 8.41, "optB86b-vdW": 8.66}, "highest saddle over the guest's own element, eV": {"r²SCAN": 9.94, "PBEsol": 10.14, "RPBE": 9.6, "optB86b-vdW": 9.75}, "directions": "That barrier is for travel within the (0 0 1) plane or any equivalent. No way in all three dimensions was established.", "with the guest never resting on a host atom's site": {"lowest such form over the lowest of all, eV": {"r²SCAN": 1.02, "PBEsol": 1.24, "RPBE": 1.28, "optB86b-vdW": 1.17}, "migration barrier from that form, eV": {"r²SCAN": 1.51, "PBEsol": 1.14, "RPBE": 1.17, "optB86b-vdW": 1.23}}, "agreement": "r²SCAN, PBEsol, RPBE and optB86b-vdW put the migration barrier from 1.04 to 1.19 eV, a spread of 14% of r²SCAN's value."}, "rates": {"about": "Each is log₁₀ of a rate in s⁻¹, as ν exp(−E/kT) with that functional's energy. ν is 3 THz, the frequency in a sine-shaped well of the limiting hop's r²SCAN height, length and mass. That leaves out the entropy and the number of equivalent hops, which can add two or more decades, and an error of 0.1 eV is 0.75 decades at 400 °C.", "one interstitial's passages over the highest saddle": {"100 °C": {"r²SCAN": -1.5, "PBEsol": -3.0, "RPBE": -3.5, "optB86b-vdW": -2.3}, "400 °C": {"r²SCAN": 4.7, "PBEsol": 3.9, "RPBE": 3.6, "optB86b-vdW": 4.3}, "800 °C": {"r²SCAN": 7.6, "PBEsol": 7.1, "RPBE": 6.9, "optB86b-vdW": 7.4}}}, "the lowest form, in r²SCAN": {"form": "The guest is on a site of V, 0.02 Å from its centre. An atom of V (2.6 Å from the guest) lies off the sites, 1.67 Å from an atom of N.", "guest's nearest atoms' distances, Å": {"N": [2.05, 2.09, 2.1, 2.1, 2.14, 2.14], "V": [2.63, 2.63]}, "guest's Bader charge, e": 1.66, "guest's Bader volume, Å³": 7.6, "guest's moment, μB": 0.0, "relaxation volume, Å³": 21.4, "atoms around the guest (x y z from it, Å)": "N 0.00 1.56 1.33; N 0.00 1.58 -1.36; N 1.39 -0.83 1.33; N -1.39 -0.83 1.33; N 1.45 -0.77 -1.37; N -1.45 -0.77 -1.37; V 0.00 -0.03 2.63; V 0.00 -2.06 -1.63; V 0.00 0.08 -2.71; V 1.37 2.34 -0.01; V -1.37 2.34 -0.01; V 2.75 -0.02 -0.01; V -2.76 -0.02 -0.01; V 1.47 -2.42 0.06; V -1.47 -2.42 0.06; N 2.73 1.54 1.31; N -2.73 1.54 1.31; N 2.73 1.56 -1.32; N -2.73 1.56 -1.32; N 0.00 -3.20 1.40"}, "the highest saddle, in r²SCAN": {"on a hop in which": "an atom of V moves 1.83 Å, the guest moves 1.5 Å and an atom of V moves 1.43 Å", "guest's nearest atoms' distances, Å": {"N": [1.92, 2.0, 2.07, 2.13, 2.39], "V": [2.04, 2.12, 2.26]}, "guest's Bader charge, e": 1.34, "guest's Bader volume, Å³": 7.3, "guest's moment, μB": 0.06, "relaxation volume, Å³": 20.2, "atoms around the guest (x y z from it, Å)": "N 1.32 0.28 1.37; N 1.31 0.23 -1.50; V -0.76 1.86 -0.31; N -1.62 0.31 1.26; V 1.42 -1.56 -0.11; N -1.57 0.28 -1.41; V -1.73 -1.45 -0.09; N -0.18 -2.05 1.22; N -0.17 -2.08 -1.41; V -0.18 1.09 2.53; V 2.57 1.07 -0.09; V -0.14 1.06 -2.74; N -0.19 2.75 1.28; V 1.21 -1.29 2.56; N -0.01 2.76 -1.65; V -3.03 1.09 -0.07; V -1.56 -1.28 2.54; V 1.22 -1.31 -2.74; V -1.55 -1.29 -2.72"}, "path": {"about": "Energies here are r²SCAN's with the quicker settings, over form A, which is the lowest with the final ones. These hops can be repeated without end, and each round advances the guest by 2.73 Å along [1 0 0] on average.", "forms": {"A": {"energy, eV": 0.0, "form": "The guest is on a site of V, 0.02 Å from its centre. An atom of V (2.6 Å from the guest) lies off the sites, 1.67 Å from an atom of N."}, "B": {"energy, eV": 0.1, "form": "The guest is on a site of V, 0.12 Å from its centre. An atom of V (2.4 Å from the guest) lies off the sites, 1.67 Å from an atom of N."}, "C": {"energy, eV": 0.12, "form": "The guest is on a site of V, 0.01 Å from its centre. An atom of V (3.1 Å from the guest) lies off the sites, 2.01 Å from an atom of V."}, "D": {"energy, eV": 0.06, "form": "The guest is on a site of V, 0.04 Å from its centre. An atom of V (2.6 Å from the guest) lies off the sites, 1.71 Å from an atom of N."}, "E": {"energy, eV": 0.34, "form": "The guest is on a site of V, 0.1 Å from its centre. An atom of V (4.2 Å from the guest) lies off the sites, 1.71 Å from an atom of N."}, "F": {"energy, eV": 1.01, "form": "The guest lies off the sites, 1.31 Å from the nearest. Empty or shared site: V (1.3 Å from the guest). An atom of V (2.0 Å from the guest) lies off the sites, 1.84 Å from an atom of N."}}, "hops": [{"from": "A", "to": "B", "in which": "an atom of N moves 0.75 Å", "top, eV": 0.33}, {"from": "B", "to": "C", "in which": "an atom of V moves 1.58 Å and an atom of V moves 1.21 Å", "top, eV": 0.48}, {"from": "C", "to": "D", "in which": "an atom of V moves 0.79 Å", "top, eV": 0.19}, {"from": "D", "to": "E", "in which": "an atom of V moves 1.62 Å and an atom of V moves 1.22 Å", "top, eV": 0.57}, {"from": "E", "to": "F", "in which": "an atom of V moves 1.83 Å, the guest moves 1.5 Å and an atom of V moves 1.43 Å", "top, eV": 1.05}, {"from": "F", "to": "E", "in which": "an atom of V moves 1.83 Å, the guest moves 1.5 Å and an atom of V moves 1.43 Å", "top, eV": 1.05}, {"from": "E", "to": "D", "in which": "an atom of V moves 1.62 Å and an atom of V moves 1.22 Å", "top, eV": 0.57}, {"from": "D", "to": "C", "in which": "an atom of V moves 0.79 Å", "top, eV": 0.19}, {"from": "C", "to": "B", "in which": "an atom of V moves 1.58 Å and an atom of V moves 1.21 Å", "top, eV": 0.48}, {"from": "B", "to": "A", "in which": "an atom of N moves 0.75 Å", "top, eV": 0.33}]}, "notes_on_the_results": {"doubts": ["The search stopped with hops still untried that might give a lower path."]}, "run_times": ["r²SCAN relaxation of the perfect supercell, in our DFT code (128 atoms): 50 s on 16 vCPUs (AMD EPYC).", "r²SCAN single points at the full cutoff, on the fine mesh with a search for lower electronic states, and on the coarse mesh, in our DFT code (128 atoms): 379 s on 32 vCPUs (AMD EPYC).", "single points in PBEsol, RPBE, optB86b-vdW, in our DFT code (128 atoms): 97 s on 8 vCPUs (AMD EPYC).", "relaxations of a reference crystal or molecule in each functional, in our DFT code, 8 runs (1 to 2 atoms): 7 to 26 s each on 8 vCPUs (AMD EPYC).", "a search for forms and paths with the learned potential PET-OMat-S 1.0, which only proposes structures (129 atoms): 3,849 s on 8 vCPUs (AMD EPYC).", "a stretch of the search for the lowest path, which is many r²SCAN relaxations and elastic bands, in our DFT code (129 atoms): 1,594 s on one H100.", "r²SCAN single points at the full cutoff, on the fine mesh with a search for lower electronic states, and on the coarse mesh, in our DFT code, 6 runs (129 atoms): 30 to 87 s each on one H100.", "single points in PBEsol, RPBE, optB86b-vdW, in our DFT code (129 atoms): 147 s on one H100.", "single points in HSE06, in our DFT code (129 atoms): 127 s on one H100."]}